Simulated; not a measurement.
{"material": "P6₂22 NbGe₂(10-10) on P-4m2 AlInP₂(100) [zincblende (110)]", "family": "metals on semiconductors and insulators", "design": {"substrate": "AlInP2", "film": "NbGe2", "fit": 1}, "method": "One abrupt interface between two stoichiometric slabs in vacuum, at 0 K, with the film strained to the substrate. Indices are on the axes of each space group's standard setting. Each crystal was relaxed beforehand in r²SCAN+rVV10 in VASP. The learned potential PET-MAD ranked its faces and endings, and with D3 chose the arrangement, and but for magnetic metals and some other magnets set the film's thinning and inner displacements and each slab's far face, which DFT holds as they are. r²SCAN+rVV10 in our DFT code (PAW, 480 eV, dipole correction) relaxed up to 6 Å on each side of the interface, and the same atoms of each slab alone, for up to three pairs of endings. The values are those of the pair with the highest work of separation less the cost of its two cuts, which is the potential's less what the bare slabs gain in DFT. Band edges are those of the unstrained bulk crystals in HSE06, plus any spin–orbit shift from r²SCAN in VASP, lined up by the atoms' potentials in each slab's middle, and followed to the interface along any field there.", "check_against_measurements": {"summary": "The barriers were compared with published measurements on 249 pairs, whatever face was measured and with a pair's two barriers related by its measured gap, and were 0.45 eV off for electrons and 0.53 for holes (root mean square), with the largest misses on wide gaps. Their differences between two substrates under one metal beat predicting none, though for electrons only narrowly without the gaps of over 5 eV, but those between two metals on one substrate didn't: they were 0.44 eV off against 0.38, though 70% of those measured at 0.2 eV or more had the right sign. The works were compared with those of 62 pairs, mostly from liquid drops on ceramics or glass and then raised by 28% (the median by which the solid metals' calculated surface energies exceed their liquids' measured surface tensions), and were 0.76 J/m² too high on average, most of all on nitrides, SiC and diamond, and their differences were worse than predicting none (1.04 against 0.54 J/m²). The dipole is unchecked. Where two metals' barriers were calculated to differ by 0.65 eV or more, the measured difference was typically a third of that, so a ranking of metals is the calculation's, and may not hold in real contacts. The 25 electron barriers that were calculated at 0.6 eV or less, with 1.5 eV or more for holes, were 0.5 eV too low on average. About a fifth of the library was added after this comparison: most of its magnets, ordered alloys and semimetals, every crystal of over 24 atoms, and those with Pr, Nd or a noble gas. Eleven electron barriers with those metals, seven of them Cr's, were then 0.77 eV off, or 0.43 without Cr on BN, which was 2.2 eV too low. Three more were stopped unfinished.", "properties": {"electron barrier": {"bar": "missed, with an error in a change of substrate of 0.63 eV, against a bar of 0.40 and 1.31 for predicting no change", "least_change_taken_as_resolved": "0.65 eV"}, "hole barrier": {"bar": "missed, with an error in a change of substrate of 0.80 eV, against a bar of 0.40 and 1.71 for predicting no change", "least_change_taken_as_resolved": "0.8 eV"}}, "failed": {"a barrier's change between two metals on one substrate": "an error of 0.44 eV, against a bar of 0.40 and 0.38 for predicting no change", "work of separation": "an error in a change of 1.04 J/m², against a bar of 0.45 and 0.54 for predicting no change"}}, "known_limit": "Against measurements of liquid metals on crystals with a gap, this method's works of separation did worse than predicting no change. They are those of ideal, clean faces, and can be many times the measured ones, above all on diamond, SiC and nitrides.", "warnings": ["Under this face, AlInP₂'s ordered cell has planes with unlike shares of In and Al, where a random alloy's are alike. So its bare levels and the values belong to this ordering and ending, and needn't be the alloy's.", "AlInP₂ is a small ordered cell, which stands for a crystal whose mixed atoms are usually disordered. Its gap and band edges may differ from a random one's by a few tenths of an eV.", "Nothing tests how far the two crystals would react in time, or whether this interface could be grown. Other faces, endings or oxygen contents can give very different values."], "substrate": {"formula": "AlInP2", "space_group": "P-4m2", "lattice_lengths_A": [4.0, 4.0, 5.688], "face": "(100)", "cells_in_the_ending": 1, "outer_planes_before_relaxing": "AlP, InP at 2.0 Å", "on_the_relaxed_bare_face": "each element's outermost atom lies at a depth of 0.0 Å for P, 0.7 Å for Al and 2.1 Å for In", "hse06_gap_eV": 2.19, "r2scan_rvv10_gap_without_spin_orbit_coupling_eV": 1.84, "spin_orbit_coupling_included": true, "bare_ionisation_energy_eV": 5.94, "bare_electron_affinity_eV": 3.76}, "film": {"formula": "NbGe2", "space_group": "P6_222", "lattice_lengths_A": [4.957, 4.957, 6.768], "face": "(10-10)", "cells_in_the_ending": 1, "outer_planes_before_relaxing": "Nb, Ge₂ at 0.7 Å, Ge at 1.4 Å, Nb₂ at 2.1 Å", "on_the_relaxed_bare_face": "each element's outermost atom lies at a depth of 0.0 Å for Nb and 0.2 Å for Ge", "note": "The lattice lengths are the unstrained crystal's, and the bare levels the strained film's.", "bare_work_function_eV": 3.82}, "fit": "2 cells of NbGe₂(10-10) on 3 of AlInP₂(100), with [0001] along [011], in 68.2 Å² and 114 atoms; the film is strained by +2.8% and −1.0% in the plane and −0.4% along its normal", "values": {"electron_barrier_eV": 0.97, "hole_barrier_eV": 1.22, "work_of_separation_J_per_m2": 1.44, "shortest_distance_across_A": 2.36, "interface_dipole_eV": -0.9}, "standard_errors": {"work_of_separation_J_per_m2": 0.04, "electron_barrier_eV": 0.02, "hole_barrier_eV": 0.02, "interface_dipole_eV": 0.06}, "definitions": {"electron_barrier_eV": "The substrate's conduction edge less the Fermi level.", "hole_barrier_eV": "The Fermi level less the substrate's valence edge.", "work_of_separation_J_per_m2": "The energy to part the interface into two relaxed slabs, with the film still strained.", "shortest_distance_across_A": "The shortest distance between an atom of the substrate and one of the film.", "interface_dipole_eV": "How far joining raises the film's levels against the substrate's, from where a common vacuum level puts them.", "standard_errors": "Rough allowances for tied endings, a field in a slab, charge in r²SCAN's bands or a semimetal's gap on the k-mesh. They aren't statistical, and leave out the method's own error."}, "search": ["the learned potential PET-MAD, with D3's dispersion, relaxed 32 placings of 4 pairs of endings, and has a work of separation of 1.53 J/m² for this one", "AlInP₂ ends, before relaxing and in one cell of its face, in AlP, InP at 2.0 Å", "NbGe₂ ends, before relaxing and in one cell of its face, in Nb, Ge₂ at 0.7 Å, Ge at 1.4 Å, Nb₂ at 2.1 Å", "AlInP₂'s indices are on its ordered cell's axes, and its (100) is the (110) face of its parent zincblende", "NbGe₂ is chiral, and the search may have laid it in either hand"], "other_endings": ["in the same DFT with AlInP₂ ending in InP, AlP at 2.0 Å, which ranks 0.08 J/m² behind: electron barrier 1.01 eV, hole barrier 1.17 eV, dipole −0.78 eV and work of separation 1.37 J/m², with a bare ionisation energy of 5.77 eV for AlInP₂ and Nb–P nearest across (its joined cell's furthest atom, of In, moved 0.55 Å)", "in the same DFT with AlInP₂ ending in InP, AlP at 2.0 Å and NbGe₂ ending in Ge₂, Ge at 0.7 Å, Nb₂ at 1.4 Å, Ge at 2.2 Å, which ranks 0.22 J/m² behind: electron barrier 1.34 eV, hole barrier 0.85 eV, dipole −0.36 eV and work of separation 1.23 J/m², with a bare ionisation energy of 5.77 eV for AlInP₂, a bare work function of 4.56 eV for NbGe₂ and Ge–P nearest across (its joined cell's furthest atom, of Ge, moved 1.40 Å; less sure, for a rearranged joined cell)", "another pair of endings ties with the first, in this ranking or in the potential's alone, so its values could have come first"], "bonding": "shortest distance across 2.36 Å (Ge–P, the film's atom first); contacts within 1.17 times their covalent radii and 0.7 Å of both atoms' shortest: Ge–P 2.9 per nm² at 2.36–2.38 Å, Nb–P 2.9 per nm² at 2.36–2.81 Å, Ge–Al 4.4 per nm² at 2.72–2.75 Å, Nb–Al 2.9 per nm² at 2.79–3.02 Å", "structure": {"cell_A": [[4.0, 5.688, 0.0], [-7.999, 5.688, 0.0], [0.0, 0.0, 44.8]], "symbols": "In P Al P In P Al P In P Al P In P Al P In P Al P In P Al P In P Al P In P Al P In P Al P In P Al P In P Al P In P Al P In P Al P In P Al P In P Al P Ge Ge Ge Nb Nb Ge Ge Ge Nb Ge Ge Ge Nb Nb Ge Ge Ge Nb Ge Ge Ge Nb Nb Ge Ge Ge Nb Ge Ge Ge Nb Nb Ge Ge Ge Nb Ge Ge Ge Nb Nb Ge Ge Ge Nb Ge Ge Ge Nb Nb Ge Ge Ge Nb", "substrate_atoms": 60, "positions_from_the_learned_potential_A": [[-4.01, 5.27, 7.1], [-2.0, 9.63, 6.52], [-2.0, 8.51, 8.61], [-4.0, 7.22, 8.66], [-4.0, 5.67, 10.7], [-2.0, 9.79, 10.65], [-2.0, 8.53, 12.67], [-4.0, 7.24, 12.67], [-4.0, 5.69, 14.67], [-2.0, 9.83, 14.67], [-2.0, 8.53, 16.67], [-4.0, 7.24, 16.67], [-4.0, 5.69, 18.67], [-2.0, 9.83, 18.67], [-2.01, 8.54, 20.68], [-4.01, 7.27, 20.59], [-4.01, 5.56, 22.42], [-2.02, 9.8, 22.72], [-1.91, 8.61, 24.82], [-3.93, 7.28, 24.22], [-4.01, 10.95, 7.1], [1.99, 3.94, 6.52], [-6.0, 8.51, 8.61], [-0.0, 1.53, 8.66], [-4.0, 11.36, 10.7], [2.0, 4.11, 10.65], [-6.0, 8.53, 12.67], [0.0, 1.55, 12.67], [0.0, 0.0, 14.67], [2.0, 4.14, 14.67], [-6.0, 8.53, 16.67], [0.0, 1.55, 16.67], [0.0, 0.0, 18.67], [2.0, 4.14, 18.67], [2.0, 2.87, 20.67], [0.02, 1.55, 20.7], [0.01, 0.03, 22.73], [2.02, 4.15, 22.7], [-5.98, 8.53, 24.71], [-0.1, 1.73, 24.73], [-0.01, 5.27, 7.1], [-2.0, 3.94, 6.52], [-2.0, 2.82, 8.61], [-0.0, 7.22, 8.66], [0.0, 5.67, 10.7], [-2.0, 4.11, 10.65], [-2.0, 2.84, 12.67], [0.0, 7.24, 12.67], [0.0, 5.69, 14.67], [-2.0, 4.14, 14.67], [-2.0, 2.84, 16.67], [0.0, 7.24, 16.67], [0.0, 5.69, 18.67], [-2.0, 4.14, 18.67], [-2.0, 2.82, 20.65], [-0.01, 7.23, 20.7], [-0.0, 5.67, 22.71], [-2.0, 4.11, 22.62], [-2.11, 3.08, 24.79], [0.06, 7.2, 24.74], [-0.09, 1.49, 38.28], [0.16, 6.78, 38.27], [0.03, 4.13, 37.67], [-2.26, 2.95, 36.93], [2.32, 5.33, 36.93], [-1.96, 5.56, 36.37], [0.35, 6.75, 35.54], [-0.28, 1.52, 35.54], [0.03, 4.14, 34.79], [-2.33, 2.98, 34.14], [2.39, 5.3, 34.14], [-1.97, 5.56, 33.48], [-0.31, 1.53, 32.7], [0.37, 6.75, 32.7], [0.03, 4.14, 31.96], [2.34, 5.34, 31.26], [-2.29, 2.93, 31.25], [-1.98, 5.55, 30.59], [-0.31, 1.55, 29.89], [0.38, 6.71, 29.89], [0.01, 4.12, 29.18], [-2.29, 2.92, 28.42], [2.33, 5.34, 28.49], [-2.03, 5.54, 27.5], [0.32, 6.63, 27.03], [-0.3, 1.45, 27.05], [-0.05, 4.03, 26.39], [-4.09, 4.34, 38.28], [-3.84, 9.62, 38.27], [-3.97, 6.98, 37.67], [-6.26, 5.79, 36.93], [-1.68, 8.17, 36.93], [-5.96, 8.4, 36.37], [-3.65, 9.6, 35.54], [-4.28, 4.36, 35.54], [-3.97, 6.98, 34.79], [-6.32, 5.82, 34.14], [-1.61, 8.14, 34.14], [-5.97, 8.4, 33.48], [-4.31, 4.38, 32.7], [-3.63, 9.59, 32.7], [-3.97, 6.98, 31.96], [-1.65, 8.2, 31.24], [-6.27, 5.76, 31.25], [-5.97, 8.41, 30.6], [-4.28, 4.39, 29.78], [-3.64, 9.58, 29.82], [-3.96, 6.98, 29.27], [-6.3, 5.81, 28.48], [-1.62, 8.16, 28.49], [-5.97, 8.46, 27.5], [-3.31, 9.63, 26.88], [-4.63, 4.44, 26.72], [-3.97, 7.07, 26.55]], "relaxed_positions_A": [[-4.01, 5.27, 7.1], [-2.0, 9.63, 6.52], [-2.0, 8.51, 8.61], [-4.0, 7.22, 8.66], [-4.0, 5.67, 10.7], [-2.0, 9.79, 10.65], [-2.0, 8.53, 12.67], [-4.0, 7.24, 12.67], [-4.0, 5.69, 14.67], [-2.0, 9.83, 14.67], [-2.0, 8.53, 16.67], [-4.0, 7.24, 16.67], [-4.0, 5.69, 18.67], [-2.0, 9.83, 18.67], [-2.01, 8.54, 20.68], [-4.01, 7.27, 20.6], [-4.01, 5.57, 22.45], [-2.02, 9.82, 22.71], [-1.89, 8.65, 24.81], [-3.89, 7.31, 24.21], [-4.01, 10.95, 7.1], [1.99, 3.94, 6.52], [-6.0, 8.51, 8.61], [-0.0, 1.53, 8.66], [-4.0, 11.36, 10.7], [2.0, 4.11, 10.65], [-6.0, 8.53, 12.67], [0.0, 1.55, 12.67], [0.0, 0.0, 14.67], [2.0, 4.14, 14.67], [-6.0, 8.53, 16.67], [0.0, 1.55, 16.67], [0.0, 0.0, 18.67], [2.0, 4.14, 18.67], [2.0, 2.88, 20.69], [0.02, 1.55, 20.7], [0.01, 0.04, 22.74], [2.02, 4.17, 22.72], [-5.94, 8.52, 24.71], [-0.08, 1.76, 24.72], [-0.01, 5.27, 7.1], [-2.0, 3.94, 6.52], [-2.0, 2.82, 8.61], [-0.0, 7.22, 8.66], [0.0, 5.67, 10.7], [-2.0, 4.11, 10.65], [-2.0, 2.84, 12.67], [0.0, 7.24, 12.67], [0.0, 5.69, 14.67], [-2.0, 4.14, 14.67], [-2.0, 2.84, 16.67], [0.0, 7.24, 16.67], [0.0, 5.69, 18.67], [-2.0, 4.14, 18.67], [-2.0, 2.82, 20.65], [-0.01, 7.22, 20.7], [-0.02, 5.66, 22.7], [-2.01, 4.11, 22.63], [-2.15, 3.03, 24.76], [0.02, 7.19, 24.72], [-0.08, 1.48, 38.28], [0.17, 6.77, 38.27], [0.04, 4.12, 37.67], [-2.24, 2.93, 36.93], [2.33, 5.32, 36.93], [-1.95, 5.55, 36.37], [0.36, 6.74, 35.54], [-0.27, 1.51, 35.54], [0.04, 4.13, 34.79], [-2.31, 2.96, 34.14], [2.4, 5.29, 34.14], [-1.96, 5.55, 33.48], [-0.3, 1.52, 32.7], [0.38, 6.74, 32.7], [0.04, 4.13, 31.96], [2.37, 5.34, 31.25], [-2.3, 2.92, 31.24], [-1.96, 5.54, 30.57], [-0.31, 1.56, 29.88], [0.4, 6.69, 29.86], [0.04, 4.11, 29.21], [-2.26, 2.92, 28.34], [2.37, 5.31, 28.48], [-2.03, 5.55, 27.59], [0.37, 6.58, 27.0], [-0.32, 1.4, 27.04], [-0.13, 3.98, 26.44], [-4.08, 4.33, 38.28], [-3.83, 9.61, 38.27], [-3.96, 6.97, 37.67], [-6.24, 5.78, 36.93], [-1.67, 8.16, 36.93], [-5.95, 8.39, 36.37], [-3.64, 9.59, 35.54], [-4.27, 4.35, 35.54], [-3.96, 6.97, 34.79], [-6.31, 5.81, 34.14], [-1.6, 8.13, 34.14], [-5.96, 8.39, 33.48], [-4.3, 4.36, 32.7], [-3.62, 9.58, 32.7], [-3.96, 6.97, 31.96], [-1.62, 8.18, 31.26], [-6.28, 5.75, 31.26], [-5.96, 8.4, 30.59], [-4.29, 4.39, 29.77], [-3.62, 9.56, 29.82], [-3.97, 6.98, 29.29], [-6.29, 5.84, 28.49], [-1.6, 8.12, 28.47], [-5.97, 8.48, 27.46], [-3.34, 9.63, 26.92], [-4.66, 4.46, 26.72], [-3.95, 7.06, 26.56]], "largest_force_eV_per_A": 0.057}, "run_times": ["structure search with the learned potential PET-MAD and D3 (114 atoms): 266 s on 16 vCPUs (AMD EPYC).", "r²SCAN+rVV10 potentials and edges of a bulk crystal in our DFT code (4 atoms): 5 s on 16 vCPUs (AMD EPYC).", "HSE06 band edges of a bulk crystal in our DFT code (4 atoms): 7 s on 16 vCPUs (AMD EPYC).", "r²SCAN+rVV10 relaxation of a slab in our DFT code, 7 runs (54 to 114 atoms): 29 to 423 s each on 16 vCPUs (AMD EPYC, Intel Xeon).", "r²SCAN+rVV10 single point of a slab in our DFT code, 7 runs (54 to 114 atoms): 47 to 376 s each on 16 vCPUs (AMD EPYC, Intel Xeon)."]}